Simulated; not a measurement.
{"material": "R-3m Ge₄As₂Te₇(0001) on F-43m BN(110)", "family": "junctions of semiconductors and insulators", "design": {"substrate": "BN F-43m", "film": "Ge4As2Te7", "fit": 1}, "method": "One abrupt interface between two stoichiometric slabs in vacuum, at 0 K, with the film strained to the substrate. Indices are on the axes of each space group's standard setting. Each crystal was relaxed beforehand in r²SCAN+rVV10 in VASP. The learned potential PET-MAD ranked its faces and endings, and with D3 chose the arrangement, and but for magnetic metals and some other magnets set the film's thinning and inner displacements and each slab's far face, which DFT holds as they are. r²SCAN+rVV10 in our DFT code (PAW, 480 eV, dipole correction) relaxed up to 6 Å on each side of the interface, and the same atoms of each slab alone, for up to three pairs of endings. The values are those of the pair with the highest work of separation less the cost of its two cuts, which is the potential's less what the bare slabs gain in DFT. Band edges are those of the unstrained bulk crystals in HSE06, plus any spin–orbit shift, lined up by the atoms' potentials in each slab's middle, and followed to the interface along any field there. The spin–orbit shifts of Ge₄As₂Te₇ are HSE06's own, on that build. They're how far the whole zone's edges move, against the mean potential, when the coupling is turned on.", "check_against_measurements": {"summary": "The valence offsets were compared with published measurements on 103 pairs, whatever face was measured, and the conduction offsets on 40, many of them derived from measured gaps. They were 0.91 and 0.93 eV off (root mean square). Half of the valence offsets were within 0.38 eV, but 19 missed by over 1 eV, and the worst by 3.9 eV. Sorted afterwards, those with a face that is said to be made neutral by a partly filled plane, or with a warning of a field, did no better than predicting no change, and those with a gap of over 6 eV were about 1.2 eV off. The work and the dipole are unchecked. About a fifth of the library was added after this comparison: most of its magnets, ordered alloys and semimetals, every crystal of over 24 atoms, and those with Pr, Nd or a noble gas.", "properties": {"valence offset": {"bar": "missed, with a mean error in a change of 0.92 eV, against a bar of 0.35 and 1.76 for predicting no change", "least_change_taken_as_resolved": "0.95 eV"}, "conduction offset": {"bar": "missed, with a mean error in a change of 0.70 eV, against a bar of 0.35 and 1.42 for predicting no change", "least_change_taken_as_resolved": "0.95 eV"}}}, "known_limit": "Our DFT code often warns that a k-mesh, which is shifted off Γ, lacks the crystal's symmetry. For 107 bulk crystals with that warning, the HSE06 gaps were within 0.1 eV of VASP's. Its effect on the slabs is untested.", "warnings": ["Nothing tests how far the two crystals would react in time, or whether this interface could be grown. Other faces, endings or oxygen contents can give very different values."], "caution": "Some of these results are doubtful; see the notes after them.", "substrate": {"formula": "BN", "space_group": "F-43m", "lattice_lengths_A": [3.611, 3.611, 3.611], "face": "(110)", "cells_in_the_ending": 1, "outer_planes_before_relaxing": "BN, BN at 1.3 Å, BN at 2.6 Å", "on_the_relaxed_bare_face": "each element's outermost atom lies at a depth of 0.0 Å for N and 0.2 Å for B", "hse06_gap_eV": 5.79, "r2scan_rvv10_gap_without_spin_orbit_coupling_eV": 4.96, "spin_orbit_coupling_included": false, "bare_ionisation_energy_eV": 7.96, "bare_electron_affinity_eV": 2.17}, "film": {"formula": "Ge4As2Te7", "space_group": "R-3m", "lattice_lengths_A": [4.142, 4.142, 70.963], "face": "(0001)", "cells_in_the_ending": 1, "outer_planes_before_relaxing": "Te, As at 1.5 Å", "on_the_relaxed_bare_face": "each element's outermost atom lies at a depth of 0.0 Å for Te, 1.5 Å for As and 5.1 Å for Ge", "note": "The lattice lengths are the unstrained crystal's, and the bare levels the strained film's.", "hse06_gap_eV": 0.12, "r2scan_rvv10_gap_without_spin_orbit_coupling_eV": 0.11, "spin_orbit_coupling_included": true, "bare_ionisation_energy_eV": 4.45, "bare_electron_affinity_eV": 4.33}, "fit": "5 cells of Ge₄As₂Te₇(0001) on 8 of BN(110), with [10-10] along [001], in 73.7 Å² and 241 atoms; the film is strained by +0.7% and −1.4% in the plane and +0.5% along its normal", "values": {"valence_offset_eV": 3.32, "conduction_offset_eV": -2.35, "work_of_separation_J_per_m2": 0.37, "shortest_distance_across_A": 3.3, "interface_dipole_eV": -0.19, "alignment": "straddling (type I), with the lower conduction edge in Ge₄As₂Te₇ and the higher valence edge in Ge₄As₂Te₇"}, "standard_errors": {}, "definitions": {"valence_offset_eV": "The film's valence edge less the substrate's.", "conduction_offset_eV": "The film's conduction edge less the substrate's.", "work_of_separation_J_per_m2": "The energy to part the interface into two relaxed slabs, with the film still strained.", "shortest_distance_across_A": "The shortest distance between an atom of the substrate and one of the film.", "interface_dipole_eV": "How far joining raises the film's levels against the substrate's, from where a common vacuum level puts them."}, "search": ["the learned potential PET-MAD, with D3's dispersion, relaxed 32 placings, and has a work of separation of 0.39 J/m² for this one", "BN ends, before relaxing and in one cell of its face, in BN, BN at 1.3 Å, BN at 2.6 Å", "Ge₄As₂Te₇ ends, before relaxing and in one cell of its face, in Te, As at 1.5 Å"], "other_endings": [], "bonding": "shortest distance across 3.30 Å (Te–B, the film's atom first); contacts within 1.17 times their covalent radii and 0.7 Å of both atoms' shortest: none", "structure": {"cell_A": [[0.0, 7.221, 0.0], [-10.212, -3.611, 0.0], [0.0, 0.0, 50.4]], "symbols": "B N B N B N B N B N B N B N B N B N B N B N B N B N B N B N B N B N B N B N B N B N B N B N B N B N B N B N B N B N B N B N B N B N B N B N B N B N B N B N B N B N B N B N B N B N B N B N B N B N B N B N B N B N B N B N B N B N B N B N B N B N B N B N B N B N B N B N B N B N B N B N B N B N B N B N B N B N B N B N B N B N B N B N B N B N B N B N B N Te As Te Ge Te Ge Te Ge Te Ge Te As Te Te As Te Ge Te Ge Te Ge Te Ge Te As Te Te As Te Ge Te Ge Te Ge Te Ge Te As Te Te As Te Ge Te Ge Te Ge Te Ge Te As Te Te As Te Ge Te Ge Te Ge Te Ge Te As Te", "substrate_atoms": 176, "positions_from_the_learned_potential_A": [[-7.66, 3.42, 7.27], [-6.38, 2.76, 7.05], [-6.38, 1.8, 8.27], [-7.66, 0.92, 8.29], [-7.66, -0.0, 9.61], [-6.38, 2.71, 9.6], [-6.38, 1.81, 10.87], [-7.66, 0.9, 10.87], [-7.66, 3.61, 12.14], [-6.38, 2.71, 12.14], [-6.38, 1.81, 13.42], [-7.66, 0.9, 13.42], [-7.66, 0.0, 14.7], [-6.38, 2.71, 14.7], [-6.38, 1.81, 15.97], [-7.66, 0.9, 15.97], [-7.66, -0.01, 17.22], [-6.38, 2.71, 17.24], [-6.39, 1.81, 18.55], [-7.66, 0.93, 18.55], [-7.66, -0.18, 19.57], [-6.38, 2.77, 19.79], [-7.66, -0.19, 7.27], [-6.38, -0.85, 7.05], [-6.38, -1.81, 8.27], [-7.66, -2.69, 8.29], [-7.66, 3.61, 9.61], [-6.38, -0.9, 9.6], [-6.38, -1.81, 10.87], [-7.66, 4.51, 10.87], [-7.66, -0.0, 12.14], [-6.38, -0.9, 12.14], [-6.38, -1.81, 13.42], [-7.66, 4.51, 13.42], [-7.66, 3.61, 14.7], [-6.38, -0.9, 14.7], [-6.38, -1.81, 15.97], [-7.66, -2.71, 15.97], [-7.66, 3.61, 17.22], [-6.38, -0.9, 17.24], [-6.38, -1.8, 18.55], [-7.66, -2.68, 18.55], [-7.66, 3.44, 19.57], [-6.38, -0.83, 19.79], [-5.11, 3.42, 7.27], [-3.83, 2.76, 7.05], [-3.83, 1.8, 8.27], [-5.11, 0.92, 8.29], [-5.11, -0.0, 9.61], [-3.83, 2.71, 9.6], [-3.83, 1.81, 10.87], [-5.11, 0.9, 10.87], [-5.11, 3.61, 12.14], [-3.83, 2.71, 12.14], [-3.83, 1.81, 13.42], [-5.11, 0.9, 13.42], [-5.11, -0.0, 14.7], [-3.83, 2.71, 14.7], [-3.83, 1.81, 15.97], [-5.11, 0.9, 15.97], [-5.11, -0.0, 17.22], [-3.83, 2.71, 17.24], [-3.83, 1.81, 18.55], [-5.11, 0.93, 18.55], [-5.11, -0.17, 19.58], [-3.83, 2.77, 19.79], [-5.11, -0.19, 7.27], [-3.83, -0.85, 7.05], [-3.83, 5.41, 8.27], [-5.11, 4.53, 8.29], [-5.11, 3.61, 9.61], [-3.83, -0.9, 9.6], [-3.83, 5.42, 10.87], [-5.11, 4.51, 10.87], [-5.11, -0.0, 12.14], [-3.83, -0.9, 12.14], [-3.83, 5.42, 13.42], [-5.11, 4.51, 13.42], [-5.11, 3.61, 14.7], [-3.83, -0.9, 14.7], [-3.83, 5.42, 15.97], [-5.11, 4.51, 15.97], [-5.11, 3.61, 17.22], [-3.83, -0.9, 17.25], [-3.83, 5.42, 18.55], [-5.1, 4.54, 18.55], [-5.11, 3.43, 19.56], [-3.83, -0.84, 19.79], [-2.55, 3.42, 7.27], [-1.28, 2.76, 7.05], [-1.28, 1.8, 8.27], [-2.55, 0.92, 8.29], [-2.55, -0.0, 9.61], [-1.28, 2.71, 9.6], [-1.28, 1.81, 10.87], [-2.55, 0.9, 10.87], [-2.55, 3.61, 12.14], [-1.28, 2.71, 12.14], [-1.28, 1.81, 13.42], [-2.55, 0.9, 13.42], [-2.55, -0.0, 14.7], [-1.28, 2.71, 14.7], [-1.28, 1.81, 15.97], [-2.55, 0.9, 15.97], [-2.55, -0.0, 17.22], [-1.28, 2.71, 17.24], [-1.28, 1.81, 18.55], [-2.55, 0.93, 18.55], [-2.55, -0.18, 19.57], [-1.28, 2.77, 19.79], [-2.55, -0.19, 7.27], [-1.28, 6.38, 7.05], [-1.28, 5.41, 8.27], [-2.55, 4.53, 8.29], [-2.55, 3.61, 9.61], [-1.28, 6.32, 9.6], [-1.28, 5.42, 10.87], [-2.55, 4.51, 10.87], [-2.55, -0.0, 12.14], [-1.28, 6.32, 12.14], [-1.28, 5.42, 13.42], [-2.55, 4.51, 13.42], [-2.55, 3.61, 14.7], [-1.28, 6.32, 14.7], [-1.28, 5.42, 15.97], [-2.55, 4.51, 15.97], [-2.55, 3.61, 17.22], [-1.28, 6.32, 17.24], [-1.27, 5.41, 18.55], [-2.55, 4.54, 18.55], [-2.55, 3.43, 19.57], [-1.27, 6.37, 19.79], [-0.0, 3.42, 7.27], [-8.94, -0.85, 7.05], [-8.94, -1.81, 8.27], [-0.0, 0.92, 8.29], [-10.21, 3.61, 9.61], [-8.94, -0.9, 9.6], [-8.94, -1.81, 10.87], [-10.21, -2.71, 10.87], [0.0, 3.61, 12.14], [-8.94, -0.9, 12.14], [-8.94, -1.81, 13.42], [-10.21, -2.71, 13.42], [-10.21, -3.61, 14.7], [-8.94, -0.9, 14.7], [-8.94, -1.81, 15.97], [0.0, 0.9, 15.97], [-0.0, 7.22, 17.22], [-8.94, -0.9, 17.25], [-8.94, -1.81, 18.55], [-0.0, 0.93, 18.55], [-10.21, 3.43, 19.56], [-8.94, -0.84, 19.8], [-0.0, 7.03, 7.27], [-8.94, 2.76, 7.05], [-8.94, 1.8, 8.27], [-0.0, 4.53, 8.29], [-10.21, -0.0, 9.61], [-8.94, 2.71, 9.6], [-8.94, 1.81, 10.87], [-10.21, 0.9, 10.87], [0.0, 7.22, 12.14], [-8.94, 2.71, 12.14], [-8.94, 1.81, 13.42], [-10.21, 0.9, 13.42], [-10.21, -0.0, 14.7], [-8.94, 2.71, 14.7], [-8.94, 1.81, 15.97], [0.0, 4.51, 15.97], [-0.0, 3.61, 17.22], [-8.94, 2.71, 17.24], [-8.94, 1.81, 18.55], [-10.21, 0.93, 18.55], [-0.0, 3.43, 19.57], [-8.94, 2.77, 19.79], [-5.33, 1.11, 43.35], [-1.24, 3.49, 41.81], [-3.28, 2.29, 39.97], [-1.24, 1.06, 38.3], [-1.24, 3.47, 36.49], [-3.28, 2.26, 34.77], [-1.24, 1.06, 33.0], [-1.24, 3.47, 31.23], [-3.28, 2.26, 29.51], [-3.28, 4.67, 27.7], [-1.24, 3.42, 26.06], [-3.27, 2.29, 24.18], [-9.45, 1.0, 22.67], [-9.41, 1.11, 43.35], [-5.32, 3.49, 41.81], [-7.37, 2.29, 39.97], [-5.33, 1.06, 38.3], [-5.33, 3.47, 36.49], [-7.37, 2.26, 34.77], [-5.33, 1.06, 33.0], [-5.33, 3.47, 31.23], [-7.37, 2.26, 29.51], [-7.37, -2.55, 27.7], [-5.33, 3.42, 26.04], [-7.37, 2.31, 24.16], [-3.24, 4.61, 22.66], [-7.37, -2.5, 43.35], [-3.28, -0.12, 41.81], [-5.32, -1.32, 39.97], [-3.28, 4.67, 38.3], [-3.28, -0.14, 36.49], [-5.33, -1.35, 34.77], [-3.28, 4.67, 33.0], [-3.28, -0.14, 31.23], [-5.33, -1.35, 29.51], [-5.33, 1.06, 27.7], [-3.29, -0.2, 26.05], [-5.32, -1.3, 24.16], [-1.23, 1.02, 22.65], [-3.28, 4.72, 43.35], [-9.41, 3.49, 41.81], [-1.24, 5.9, 39.97], [-9.41, 1.06, 38.3], [-9.41, 3.47, 36.49], [-1.24, 5.87, 34.77], [-9.41, 1.06, 33.0], [-9.41, 3.47, 31.23], [-1.24, 5.87, 29.51], [-1.24, 1.06, 27.7], [-9.4, 3.41, 26.05], [-1.25, 5.9, 24.18], [-7.39, -2.59, 22.65], [-1.24, 1.11, 43.35], [-7.37, -0.12, 41.81], [-9.41, -1.32, 39.97], [-7.37, -2.55, 38.3], [-7.37, -0.14, 36.49], [-9.41, -1.35, 34.77], [-7.37, -2.55, 33.0], [-7.37, -0.14, 31.23], [-9.41, -1.35, 29.51], [-9.41, 1.06, 27.7], [-7.35, -0.19, 26.04], [-9.42, -1.32, 24.18], [-5.3, 1.01, 22.65]], "relaxed_positions_A": [[-7.66, 3.42, 7.27], [-6.38, 2.76, 7.05], [-6.38, 1.8, 8.27], [-7.66, 0.92, 8.29], [-7.66, -0.0, 9.61], [-6.38, 2.71, 9.6], [-6.38, 1.81, 10.87], [-7.66, 0.9, 10.87], [-7.66, 3.61, 12.14], [-6.38, 2.71, 12.14], [-6.38, 1.81, 13.42], [-7.66, 0.9, 13.42], [-7.66, 0.0, 14.7], [-6.38, 2.71, 14.7], [-6.38, 1.81, 15.97], [-7.66, 0.9, 15.97], [-7.66, -0.01, 17.23], [-6.38, 2.7, 17.25], [-6.38, 1.8, 18.57], [-7.66, 0.92, 18.56], [-7.66, -0.19, 19.58], [-6.38, 2.76, 19.79], [-7.66, -0.19, 7.27], [-6.38, -0.85, 7.05], [-6.38, -1.81, 8.27], [-7.66, -2.69, 8.29], [-7.66, 3.61, 9.61], [-6.38, -0.9, 9.6], [-6.38, -1.81, 10.87], [-7.66, 4.51, 10.87], [-7.66, 0.0, 12.14], [-6.38, -0.9, 12.14], [-6.38, -1.81, 13.42], [-7.66, 4.51, 13.42], [-7.66, 3.61, 14.7], [-6.38, -0.9, 14.7], [-6.38, -1.81, 15.97], [-7.66, -2.71, 15.97], [-7.66, 3.6, 17.24], [-6.38, -0.9, 17.24], [-6.38, -1.81, 18.57], [-7.66, -2.69, 18.55], [-7.66, 3.44, 19.6], [-6.38, -0.85, 19.79], [-5.11, 3.42, 7.27], [-3.83, 2.76, 7.05], [-3.83, 1.8, 8.27], [-5.11, 0.92, 8.29], [-5.11, -0.0, 9.61], [-3.83, 2.71, 9.6], [-3.83, 1.81, 10.87], [-5.11, 0.9, 10.87], [-5.11, 3.61, 12.14], [-3.83, 2.71, 12.14], [-3.83, 1.81, 13.42], [-5.11, 0.9, 13.42], [-5.11, 0.0, 14.7], [-3.83, 2.71, 14.7], [-3.83, 1.81, 15.97], [-5.11, 0.9, 15.97], [-5.1, -0.01, 17.23], [-3.83, 2.71, 17.24], [-3.83, 1.8, 18.57], [-5.11, 0.92, 18.55], [-5.11, -0.17, 19.6], [-3.83, 2.76, 19.79], [-5.11, -0.19, 7.27], [-3.83, -0.85, 7.05], [-3.83, 5.41, 8.27], [-5.11, 4.53, 8.29], [-5.11, 3.61, 9.61], [-3.83, -0.9, 9.6], [-3.83, 5.42, 10.87], [-5.11, 4.51, 10.87], [-5.11, 0.0, 12.14], [-3.83, -0.9, 12.14], [-3.83, 5.42, 13.42], [-5.11, 4.51, 13.42], [-5.11, 3.61, 14.7], [-3.83, -0.9, 14.7], [-3.83, 5.42, 15.97], [-5.11, 4.51, 15.97], [-5.11, 3.6, 17.23], [-3.83, -0.91, 17.24], [-3.83, 5.41, 18.57], [-5.1, 4.53, 18.55], [-5.1, 3.43, 19.58], [-3.83, -0.84, 19.79], [-2.55, 3.42, 7.27], [-1.28, 2.76, 7.05], [-1.28, 1.8, 8.27], [-2.55, 0.92, 8.29], [-2.55, -0.0, 9.61], [-1.28, 2.71, 9.6], [-1.28, 1.81, 10.87], [-2.55, 0.9, 10.87], [-2.55, 3.61, 12.14], [-1.28, 2.71, 12.14], [-1.28, 1.81, 13.42], [-2.55, 0.9, 13.42], [-2.55, 0.0, 14.7], [-1.28, 2.71, 14.7], [-1.28, 1.81, 15.97], [-2.55, 0.9, 15.97], [-2.55, -0.01, 17.23], [-1.27, 2.7, 17.25], [-1.28, 1.8, 18.57], [-2.55, 0.92, 18.55], [-2.55, -0.18, 19.59], [-1.28, 2.77, 19.79], [-2.55, -0.19, 7.27], [-1.28, 6.38, 7.05], [-1.28, 5.41, 8.27], [-2.55, 4.53, 8.29], [-2.55, 3.61, 9.61], [-1.28, 6.32, 9.6], [-1.28, 5.42, 10.87], [-2.55, 4.51, 10.87], [-2.55, 0.0, 12.14], [-1.28, 6.32, 12.14], [-1.28, 5.42, 13.42], [-2.55, 4.51, 13.42], [-2.55, 3.61, 14.7], [-1.28, 6.32, 14.7], [-1.28, 5.42, 15.97], [-2.55, 4.51, 15.97], [-2.55, 3.6, 17.23], [-1.28, 6.31, 17.24], [-1.27, 5.41, 18.57], [-2.55, 4.53, 18.55], [-2.55, 3.44, 19.6], [-1.27, 6.37, 19.79], [-0.0, 3.42, 7.27], [-8.94, -0.85, 7.05], [-8.94, -1.81, 8.27], [-0.0, 0.92, 8.29], [-10.21, 3.61, 9.61], [-8.94, -0.9, 9.6], [-8.94, -1.81, 10.87], [-10.21, -2.71, 10.87], [0.0, 3.61, 12.14], [-8.94, -0.9, 12.14], [-8.94, -1.81, 13.42], [-10.21, -2.71, 13.42], [-10.21, -3.61, 14.7], [-8.94, -0.9, 14.7], [-8.94, -1.81, 15.97], [0.0, 0.9, 15.97], [0.0, 7.21, 17.23], [-8.93, -0.91, 17.24], [-8.94, -1.82, 18.57], [-0.0, 0.92, 18.55], [-10.21, 3.43, 19.59], [-8.94, -0.85, 19.79], [-0.0, 7.03, 7.27], [-8.94, 2.76, 7.05], [-8.94, 1.8, 8.27], [-0.0, 4.53, 8.29], [-10.21, -0.0, 9.61], [-8.94, 2.71, 9.6], [-8.94, 1.81, 10.87], [-10.21, 0.9, 10.87], [0.0, 7.22, 12.14], [-8.94, 2.71, 12.14], [-8.94, 1.81, 13.42], [-10.21, 0.9, 13.42], [-10.21, 0.0, 14.7], [-8.94, 2.71, 14.7], [-8.94, 1.81, 15.97], [0.0, 4.51, 15.97], [0.0, 3.6, 17.23], [-8.94, 2.7, 17.24], [-8.93, 1.8, 18.57], [-10.21, 0.92, 18.55], [0.0, 3.44, 19.59], [-8.94, 2.77, 19.79], [-5.32, 1.08, 43.4], [-1.23, 3.46, 41.85], [-3.28, 2.26, 40.01], [-1.24, 1.03, 38.34], [-1.24, 3.44, 36.54], [-3.28, 2.23, 34.82], [-1.24, 1.03, 33.05], [-1.24, 3.44, 31.28], [-3.28, 2.23, 29.56], [-3.28, 4.64, 27.75], [-1.24, 3.38, 26.07], [-3.27, 2.32, 24.18], [-9.45, 0.98, 22.68], [-9.41, 1.08, 43.4], [-5.32, 3.46, 41.85], [-7.36, 2.26, 40.01], [-5.32, 1.03, 38.34], [-5.32, 3.44, 36.54], [-7.36, 2.23, 34.82], [-5.32, 1.03, 33.05], [-5.32, 3.44, 31.28], [-7.36, 2.23, 29.56], [-7.36, -2.58, 27.75], [-5.33, 3.4, 26.05], [-7.38, 2.35, 24.2], [-3.25, 4.6, 22.68], [-7.36, -2.53, 43.4], [-3.28, -0.15, 41.85], [-5.32, -1.35, 40.01], [-3.28, 4.64, 38.34], [-3.28, -0.17, 36.54], [-5.32, -1.38, 34.82], [-3.28, 4.64, 33.05], [-3.28, -0.17, 31.28], [-5.32, -1.38, 29.56], [-5.32, 1.03, 27.75], [-3.3, -0.21, 26.06], [-5.33, -1.26, 24.19], [-1.23, 0.97, 22.69], [-3.28, 4.69, 43.4], [-9.4, 3.46, 41.85], [-1.23, 5.87, 40.01], [-9.41, 1.03, 38.34], [-9.41, 3.44, 36.54], [-1.24, 5.84, 34.82], [-9.41, 1.03, 33.05], [-9.41, 3.44, 31.28], [-1.24, 5.84, 29.56], [-1.24, 1.03, 27.75], [-9.39, 3.4, 26.07], [-1.24, 5.91, 24.2], [-7.4, -2.62, 22.67], [-1.24, 1.08, 43.4], [-7.36, -0.15, 41.85], [-9.4, -1.35, 40.01], [-7.36, -2.58, 38.34], [-7.37, -0.17, 36.54], [-9.41, -1.38, 34.82], [-7.37, -2.58, 33.05], [-7.36, -0.17, 31.28], [-9.41, -1.38, 29.56], [-9.41, 1.03, 27.75], [-7.37, -0.22, 26.05], [-9.42, -1.3, 24.19], [-5.32, 1.01, 22.67]], "largest_force_eV_per_A": 0.197}, "notes_on_the_results": {"warnings": ["Spin–orbit coupling may close or invert Ge₄As₂Te₇'s gap, so its edges may be out by a few tenths of an eV.", "The comparison with measurements had no search of the whole zone, and took every spin–orbit shift from r²SCAN, so it doesn't test how the edges of Ge₄As₂Te₇ are found here."]}, "run_times": ["structure search with the learned potential PET-MAD and D3 (241 atoms): 669 s on 16 vCPUs (Intel Xeon).", "r²SCAN+rVV10 potentials and edges of a bulk crystal in our DFT code, 2 runs (2 to 13 atoms): 5 to 8 s each on 16 vCPUs (AMD EPYC).", "HSE06 band edges of a bulk crystal in our DFT code, 2 runs (2 to 13 atoms): 6 to 43 s each on 16 vCPUs (AMD EPYC).", "r²SCAN+rVV10 relaxation of a slab in our DFT code, 3 runs (65 to 241 atoms): 106 to 1,432 s each on 16 vCPUs (AMD EPYC, Intel Xeon).", "r²SCAN+rVV10 single point of a slab in our DFT code, 3 runs (65 to 241 atoms): 51 to 246 s each on 16 vCPUs (AMD EPYC).", "HSE06 band edges of BN, at listed points and over the zone, in our DFT code (2 atoms): 7 s on 16 vCPUs (AMD EPYC).", "HSE06 band edges of Ge₄As₂Te₇, at listed points and over the zone, in our DFT code (13 atoms): 103 s on 16 vCPUs (AMD EPYC).", "HSE06 band edges of Ge₄As₂Te₇ over the zone, without and with spin–orbit coupling, each started from r²SCAN, in our DFT code (13 atoms): 436 s on 16 vCPUs (Intel Xeon)."]}